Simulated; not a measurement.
{"formula": "Mg3Ta2O8", "space_group": "Cmce", "property": "Bader charges", "method": {"name": "r²SCAN, with Bader's analysis of the density", "program": "our DFT code", "known_error": "In our tests on over 100 crystals, our DFT code's and VASP's mean charges of an element differed by 0.01 e in the median, and by about 0.3 e at most, in perchlorates, where our DFT code's match a calculation with all the electrons."}, "notes": ["Sites are numbered by element in the order of the structure's list, and are given only where an element's atoms differ by 0.05 e or more.", "A Bader charge is not an oxidation state: in a salt it's usually smaller, and in an alloy it also counts how the atoms share the space.", "Our own script averages the atoms' charges, and gives any maximum of the density on a bond between two like atoms of a non-metal or metalloid to those atoms.", "The values leave out spin–orbit coupling.", "The remaining notes are on the crystal's structure and ground state.", "In a wide-gap oxide of Ti, V, Nb, Ta, Mo or W, the gap in r²SCAN is typically 0 to 15% below the measured edge of absorption, by our tests."], "caution": "The crystal's structure or ground state is in some doubt; see the notes after the results.", "values": {"mean_charges_e": {"Mg": 1.77, "Ta": 2.83, "O": -1.37}, "charges_of_unlike_sites_e": {"O1": -1.44, "O2": -1.37, "O3": -1.34}, "mean_basin_volumes_Å3": {"Mg": 4.6, "Ta": 11.3, "O": 14.9}}, "structure": {"cell": {"a": 6.126, "b": 11.873, "c": 8.571}, "sites": [["Mg", "4a", 0, 0, 0], ["Mg", "8e", 0.25, 0.1309, 0.25], ["Ta", "8f", 0, 0.1246, 0.6175], ["O", "8f", 0, 0.0003, 0.2428], ["O", "8f", 0, 0.2431, 0.232], ["O", "16g", 0.2421, 0.116, 0.4913]], "relaxed_in": "r²SCAN", "starting_structure": "a guess, made by putting other elements into another crystal's structure, and relaxing or resizing it with learned potentials"}, "ground_state": {"method": "r²SCAN", "program": "our DFT code", "energy_above_hull_meV_per_atom": 77, "magnetic_order": "none"}, "notes_on_the_results": {"notes": ["The remaining notes are on the crystal's structure and ground state.", "Another structure of this formula, one built by analogy with a form of Zn₃Ta₂O₈, in space group C2/c, lies 20 meV per atom below the crystal."]}, "run_times": {"this_property": ["Our DFT code, r²SCAN single point with Bader charges (26 atoms, 144 k-points): 9 s on 16 vCPUs (AMD EPYC)."]}}